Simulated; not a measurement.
{"formula": "Y4Ru3Ag", "space_group": "P4/mmm", "property": "orbital make-up of the electronic states", "method": {"name": "r²SCAN, with Löwdin's projections of the states", "program": "our DFT code", "known_error": "In our tests on 61 crystals, our DFT code and VASP agreed within 0.05 eV on a centre and 1 point on a share nine times in ten, but another choice of orbitals often changes a share by 10 to 60% of itself, and typically moves a centre by 0.1 eV, or by 0.3 for an early metal's d and 0.7 for a metal's p."}, "notes": ["Our DFT code projects the states on free atoms' orbitals, made orthogonal by Löwdin's method, and our own script averages over energy, so counts and shares are approximate.", "A shell's centre is the mean energy of the middle 80% of its filled states, over all its element's atoms, and its marks are the means around their 10% and 90% points. Its count includes its share of the bonds, so a formally empty shell has one too.", "Energies are from the Fermi level, and states are counted down to −12 eV, or −17 for Y 4d. A shell may have gaps between its marks, so its centre is a mean and needn't be a level. Weight in a distant band can pull a mark far out, and the centre too.", "Densities of states are of both spins, and are converged to about 5%, except beside narrow peaks and in dips. Those at the Fermi level are averaged over about 0.1 eV, so beside a steep edge they take in its tail.", "The rest of the states lies in shells that aren't named, such as most elements' outer s, or in no orbital, as between the atoms. Most metals' empty p shells aren't projected on, so their neighbours' counts and shares take in part of that weight.", "The d shell of Y is wide enough to take in part of the neighbours' states, so its weight in the filled states and at the Fermi level can be too high."], "structure": {"cell": {"a": 3.42, "c": 14.106}, "sites": [["Y", "2g", 0, 0, 0.1189], ["Y", "2g", 0, 0, 0.3553], ["Ru", "1c", 0.5, 0.5, 0], ["Ru", "2h", 0.5, 0.5, 0.2439], ["Ag", "1d", 0.5, 0.5, 0.5]], "relaxed_in": "r²SCAN", "starting_structure": "a guess, made by putting other elements into another crystal's structure, and relaxing or resizing it with learned potentials"}, "values": {"filled_shells": {"Y 4d": {"electrons_per_atom": 2.1, "centre_eV": -1.86, "lower_mark_eV": -3.4, "upper_mark_eV": -0.5}, "Ru 4d": {"electrons_per_atom": 7.5, "centre_eV": -1.58, "lower_mark_eV": -2.7, "upper_mark_eV": -0.7}, "Ag 4d": {"electrons_per_atom": 9.8, "centre_eV": -5.23, "lower_mark_eV": -5.6, "upper_mark_eV": -4.7}}, "states_at_the_fermi_level_per_eV_per_atom": 0.47, "mean_states_per_eV_per_atom_in_ranges_from_the_fermi_level": {"−1.5 to 0 eV": 1.26, "−0.3 to 0 eV": 0.51, "0 to 0.3 eV": 0.48, "0 to 1.5 eV": 0.48}, "shares_at_the_fermi_level_percent": {"Y 4d": 41, "Ru 4d": 34, "Ag 4d": 1, "the rest": 24}, "states_at_the_fermi_level_per_eV_per_atom_of_its_element": {"Y 4d": 0.38, "Ru 4d": 0.42, "Ag 4d": 0.048}}, "ground_state": {"method": "r²SCAN", "program": "our DFT code", "energy_above_hull_meV_per_atom": 9, "magnetic_order": "none"}, "notes_on_the_results": {"notes": ["Within 1.5 eV of the Fermi level the density of states, per eV and atom and averaged over about 0.1 eV, is highest (2.09) at the lower end of that range. Within 1.5 eV of the Fermi level it is lowest (0.34) at +0.90 eV."]}, "run_times": {"this_property": ["Our DFT code, r²SCAN single point with density of states (8 atoms, 300 k-points, 1,805-point k-mesh for the density of states): 13 s on 16 vCPUs (AMD EPYC)."]}}